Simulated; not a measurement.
{"formula": "Ra2CaTe3", "space_group": "P-3m1", "property": "band gap", "method": {"name": "HSE06, without phonons or spin–orbit coupling, but for the values that name the coupling", "program": "dft", "known_error": "In our tests on 150 semiconductors to which it gave 1 to 4 eV, HSE06 missed the measured gap by 0.3 eV on average, and was up to about 1 eV too narrow in ionic ones."}, "notes": ["The change that spin–orbit coupling makes to the gap is from HSE06 made self-consistent with it.", "In our tests on 16 gaps under 4 eV, HSE06 with the coupling was 0.2 eV narrower than measured on average, and it can be 1 eV narrower in an ionic crystal.", "The remaining notes are on the crystal's structure and ground state.", "Nearly all the compounds of Ra from which the hull is built are copies of like elements' compounds, so a missing competing phase is likelier than usual."], "structure": {"cell": {"a": 4.883, "c": 12.071}, "sites": [["Ra", "2d", "1/3", "2/3", 0.3198], ["Ca", "1a", 0, 0, 0], ["Te", "1b", 0, 0, 0.5], ["Te", "2d", "1/3", "2/3", 0.861]], "relaxed_in": "r²SCAN+rVV10", "starting_structure": "a guess, made by putting other elements into another crystal's structure, with its cell estimated from like compounds, by learned potentials and a fit to DFT's volumes"}, "values": {"band_gap_eV": 2.33, "gap_type": "indirect", "valence_top_at": "Γ", "conduction_bottom_at": "M", "least_direct_gap_eV": 2.86, "least_direct_gap_at": "M", "band_gap_with_spin_orbit_eV": 2.05, "least_direct_gap_with_spin_orbit_eV": 2.56}, "ground_state": {"method": "r²SCAN+rVV10", "program": "dft", "energy_above_hull_meV_per_atom": 39, "band_gap_eV": 1.94, "band_gap_with_spin_orbit_eV": 1.69, "magnetic_order": "none"}, "run_times": {"this_property": ["HSE06 single point with band energies (6 atoms, 50 k-points, bands at 2 k-points): 51 s on 16 vCPUs (Intel Xeon).", "HSE06 single point (6 atoms, 36 k-points): 10 s on 16 vCPUs (Intel Xeon).", "HSE06+SOC single point (6 atoms, 36 k-points): 3.0 min on 32 vCPUs (Intel Xeon).", "Together these used 1.8 vCPU-hours."]}}